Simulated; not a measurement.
{"material": "AuCd", "structure_type": "space group Pmma", "space_group": "Pmma (51)", "method": "Plane-wave PAW DFT, on a perfect, fully ordered crystal. r²SCAN, PBEsol and RPBE each relaxed it at 0 K within its space group, and searched its primitive cell for a lower electronic or magnetic state. Each keeps its own lattice. The main method is r²SCAN, whose lattice and moments any further method takes, with no such search. Spin–orbit coupling is left out unless it's named. The values are thermal means at 295 K over the interpolated bands' Fermi surface, of both spins. ρλ is the resistivity times the mean free path if every state has the same path, and at equal specularity and reflection a lower one usually means that walls and grain boundaries cost less. Its mean is that of the mean conductivity. The ballistic conductance is per area of the named plane. Sheets are counted in the double-zone scheme where the space group sticks bands together. These values have no lab check of their own.", "conventional_cell_by_method": {"r²SCAN": {"a_A": 4.7929, "b_A": 3.1904, "c_A": 4.9176}, "PBEsol": {"a_A": 4.7721, "b_A": 3.0935, "c_A": 4.9302}, "RPBE": {"a_A": 4.8837, "b_A": 3.3014, "c_A": 5.0073}}, "primitive_cell_in_r²SCAN": {"vectors_A": [[4.7929, 0.0, 0.0], [0.0, 3.1904, 0.0], [0.0, 0.0, 4.9176]], "fractional_sites": [["Au", 0.25, 0.0, 0.1985], ["Au", 0.75, 0.0, 0.8015], ["Cd", 0.25, 0.5, 0.7036], ["Cd", 0.75, 0.5, 0.2964]]}, "by_method": {"r²SCAN": {"rho_lambda_1e-16_ohm_m2": {"along a": 8.87, "along b": 9.47, "along c": 9.61, "mean": 9.3}, "ballistic_conductance_1e15_S_m2": {"(001)": 0.778, "(100)": 0.815, "(010)": 0.809, "(110)": 0.81, "(101)": 0.814, "(011)": 0.79, "(111)": 0.794, "mean over all planes": 0.806}, "area_of_both_spins_per_A2": 32.9, "mean_speed_1e5_m_s": 15.1, "states_per_eV_and_atom": 0.258}, "PBEsol": {"rho_lambda_1e-16_ohm_m2": {"along a": 8.61, "along b": 8.89, "along c": 9.6, "mean": 9.02}, "ballistic_conductance_1e15_S_m2": {"(001)": 0.791, "(100)": 0.837, "(010)": 0.856, "(110)": 0.847, "(101)": 0.83, "(011)": 0.814, "(111)": 0.826, "mean over all planes": 0.832}, "area_of_both_spins_per_A2": 33.9, "mean_speed_1e5_m_s": 14.3, "states_per_eV_and_atom": 0.274}, "RPBE": {"rho_lambda_1e-16_ohm_m2": {"along a": 9.18, "along b": 10.0, "along c": 9.86, "mean": 9.68}, "ballistic_conductance_1e15_S_m2": {"(001)": 0.754, "(100)": 0.788, "(010)": 0.768, "(110)": 0.771, "(101)": 0.789, "(011)": 0.758, "(111)": 0.76, "mean over all planes": 0.775}, "area_of_both_spins_per_A2": 31.6, "mean_speed_1e5_m_s": 14.2, "states_per_eV_and_atom": 0.284}, "r²SCAN with spin–orbit coupling": {"rho_lambda_1e-16_ohm_m2": {"along a": 9.01, "along b": 9.5, "along c": 9.86, "mean": 9.45}, "ballistic_conductance_1e15_S_m2": {"(001)": 0.761, "(100)": 0.802, "(010)": 0.802, "(110)": 0.802, "(101)": 0.798, "(011)": 0.78, "(111)": 0.785, "mean over all planes": 0.794}, "area_of_both_spins_per_A2": 32.4, "mean_speed_1e5_m_s": 14.7, "states_per_eV_and_atom": 0.263}, "LAK": {"rho_lambda_1e-16_ohm_m2": {"along a": 8.87, "along b": 9.47, "along c": 9.58, "mean": 9.3}, "ballistic_conductance_1e15_S_m2": {"(001)": 0.781, "(100)": 0.817, "(010)": 0.807, "(110)": 0.81, "(101)": 0.813, "(011)": 0.792, "(111)": 0.795, "mean over all planes": 0.807}, "area_of_both_spins_per_A2": 32.9, "mean_speed_1e5_m_s": 15.3, "states_per_eV_and_atom": 0.256}, "TASK": {"rho_lambda_1e-16_ohm_m2": {"along a": 8.88, "along b": 9.45, "along c": 9.58, "mean": 9.29}, "ballistic_conductance_1e15_S_m2": {"(001)": 0.781, "(100)": 0.818, "(010)": 0.808, "(110)": 0.81, "(101)": 0.813, "(011)": 0.793, "(111)": 0.797, "mean over all planes": 0.807}, "area_of_both_spins_per_A2": 32.9, "mean_speed_1e5_m_s": 16.1, "states_per_eV_and_atom": 0.243}, "HSE06": {"rho_lambda_1e-16_ohm_m2": {"along a": 9.02, "along b": 9.45, "along c": 9.86, "mean": 9.43}, "ballistic_conductance_1e15_S_m2": {"(001)": 0.761, "(100)": 0.799, "(010)": 0.807, "(110)": 0.805, "(101)": 0.797, "(011)": 0.782, "(111)": 0.783, "mean over all planes": 0.795}, "area_of_both_spins_per_A2": 32.4, "mean_speed_1e5_m_s": 16.9, "states_per_eV_and_atom": 0.229}}, "mean_rho_lambda": {"range_across_methods_as_percent_of_their_mean": 7.1, "over_copper's_in_the_same_functional": {"r²SCAN": 1.42, "PBEsol": 1.38, "RPBE": 1.4, "r²SCAN with spin–orbit coupling": 1.43, "LAK": 1.41, "TASK": 1.41, "HSE06": 1.43}}, "sheets_in_r²SCAN_at_0_K_with_at_least_1_percent_of_the_area": [{"copies": 1, "form": "open", "percent_of_the_area": 97.0, "mean_speed_1e5_m_s": 15.2}, {"copies": 1, "form": "closed, around electrons", "percent_of_the_area": 1.8, "mean_speed_1e5_m_s": 10.0}, {"copies": 2, "form": "closed, around holes", "percent_of_the_area": 1.4, "mean_speed_1e5_m_s": 11.4}], "percent_of_the_projected_states_within_0.1_eV_of_the_Fermi_level_in_r²SCAN": {"Au s": 24, "Au p": 22, "Au d": 11, "Cd s": 21, "Cd p": 21, "Cd d": 1}, "run_times": ["r²SCAN relaxation of the crystal, with a search for lower electronic states, in the DFT code (4 atoms): 118 s on 32 vCPUs (AMD EPYC 9755).", "PBEsol relaxation of the crystal, with a search for lower electronic states, in the DFT code (4 atoms): 51 s on 32 vCPUs (AMD EPYC).", "RPBE relaxation of the crystal, with a search for lower electronic states, in the DFT code (4 atoms): 79 s on 32 vCPUs (AMD EPYC 9755).", "r²SCAN Fermi surface, in the DFT code (4 atoms): 29 s on 16 vCPUs (Intel Xeon 6975P-C).", "PBEsol Fermi surface, in the DFT code (4 atoms): 13 s on 16 vCPUs (AMD EPYC).", "RPBE Fermi surface, in the DFT code (4 atoms): 12 s on 16 vCPUs (Intel Xeon 6975P-C).", "r²SCAN with spin–orbit coupling Fermi surface, in the DFT code (4 atoms): 51 s on 16 vCPUs (Intel Xeon 6975P-C).", "LAK Fermi surface, in the DFT code (4 atoms): 26 s on 16 vCPUs (Intel Xeon 6975P-C).", "TASK Fermi surface, in the DFT code (4 atoms): 42 s on 16 vCPUs (Intel Xeon).", "HSE06 Fermi surface, in the DFT code (4 atoms): 29 s on 16 vCPUs (Intel Xeon 6975P-C)."]}